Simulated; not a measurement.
{"series": "Pairs of Ta on a site of Hf with a defect on a site of O in polar Hf0.5Zr0.5O2 with its cations ordered, at the charge 0", "what_changes": "the partner", "about": "These values are gathered from the members' own records, and the series may have further members that aren't given here. A pair of members is compared in the methods that have both. The methods disagree on it if two put it in opposite orders, each by more than any stated margin, and it's otherwise too close to tell if one is within that margin. Signs are counted likewise. A percentage is null where the mean size is within the margin. Agreement between methods doesn't show that they're right.", "quantities": [{"quantity": "the relaxation volume, in Å³", "methods_and_checks": ["Plane-wave PAW DFT, from supercells' stresses, with each method on its own lattice. Against measurements, and as a share of their mean size, HSE06 missed the volumes of 12 dopants in Si, Ge, GaAs and diamond by 20% on average, the pressure shifts of 16 levels in Si, Ge, GaAs and InP by 19%, and the traceless dipoles of 6 defects in Si and diamond by 26%, with every clear sign right. Most of those levels' shifts are largely the band's own. No other host was checked, and so no oxide or nitride."], "members": [{"member": "N on a site of O", "HSE06": -1.8, "DD-r²SCAN": -1.6, "r²SCAN": -1.5}, {"member": "a vacancy of O", "HSE06": -3.9, "DD-r²SCAN": -3.5, "r²SCAN": -3.8}], "agreement": {"margin": 0.7, "all methods": {"on_each_member's_sign": {"agree": 2, "disagree": 0}, "on_each_pair's_order": {"agree": 1, "disagree": 0}}, "DD-r²SCAN against HSE06": {"on_each_member's_sign": {"agree": 2, "disagree": 0}, "on_each_pair's_order": {"agree": 1, "disagree": 0}, "mean_difference": 0.3, "mean_absolute_difference_as_percent_of_the_mean_size": 10.5, "mean_absolute_difference_in_changes_between_members_as_percent_of_their_mean_size": 9.5}, "r²SCAN against HSE06": {"on_each_member's_sign": {"agree": 2, "disagree": 0}, "on_each_pair's_order": {"agree": 1, "disagree": 0}, "mean_difference": 0.2, "mean_absolute_difference_as_percent_of_the_mean_size": 7.0, "mean_absolute_difference_in_changes_between_members_as_percent_of_their_mean_size": 9.5}}}]}